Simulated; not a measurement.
{"formula": "FrLiI2", "space_group": "P4/nmm", "property": "orbital make-up of the electronic states", "method": {"name": "r²SCAN+rVV10, with Löwdin's projections of the states", "program": "our DFT code", "known_error": "In our tests on 61 crystals, our DFT code and VASP agreed within 0.05 eV on a centre and 1 point on a share nine times in ten, but another choice of orbitals often changes a share by 10 to 60% of itself, and typically moves a centre by 0.1 eV, or by 0.3 for an early metal's d and 0.7 for a metal's p."}, "notes": ["Our DFT code projects the states on free atoms' orbitals, made orthogonal by Löwdin's method, and our own script averages over energy, so counts and shares are approximate.", "A shell's centre is the mean energy of the middle 80% of its filled states, over all its element's atoms, and its marks are the means around their 10% and 90% points. Its count includes its share of the bonds, so a formally empty shell has one too.", "Energies are from the valence-band top, and states are counted down to −17 eV. A shell may have gaps between its marks, so its centre is a mean and needn't be a level. Weight in a distant band can pull a mark far out, and the centre too.", "The shares of the highest filled and the lowest empty state are means over any states that are degenerate with them. Those within 0.3 eV can differ, since a flatter band nearby can outweigh that state.", "These states are calculated without spin–orbit coupling, which would split I 5p.", "The remaining notes are on the crystal's structure and ground state.", "Nearly all the compounds of Fr from which the hull is built are copies of like elements' compounds, so a missing competing phase is likelier than usual.", "The gap of a halide in r²SCAN+rVV10 is typically 25 to 35% too narrow, by our tests."], "caution": "Some of these results are doubtful; see the notes after them.", "structure": {"origin_choice": 2, "cell": {"a": 5.6, "c": 10.589}, "sites": [["Fr", "2c", 0.25, 0.25, 0.2933], ["Li", "2c", 0.25, 0.25, 0.9135], ["I", "2a", 0.75, 0.25, 0], ["I", "2c", 0.25, 0.25, 0.6581]], "relaxed_in": "r²SCAN+rVV10", "starting_structure": "a guess, made by putting other elements into another crystal's structure, with its cell estimated from like compounds, by learned potentials and a fit to DFT's volumes"}, "values": {"filled_shells": {"I 5p": {"electrons_per_atom": 5.7, "centre_eV": -1.18, "lower_mark_eV": -2.4, "upper_mark_eV": -0.5}}, "shares_within_0.3_eV_of_the_valence_band_top_percent": {"I 5p": 99, "the rest": 1}, "shares_within_0.3_eV_of_the_conduction_band_bottom_percent": {"I 5p": 2, "the rest": 98}, "shares_of_the_highest_filled_state_percent": {"I 5p": 100}, "shares_of_the_lowest_empty_state_percent": {"the rest": 100}}, "ground_state": {"method": "r²SCAN+rVV10", "program": "our DFT code", "energy_above_hull_meV_per_atom": 7, "magnetic_order": "none"}, "notes_on_the_results": {"notes": ["The rest of the states lies in shells that aren't named, such as most elements' outer s, or in no orbital, as between the atoms. At the conduction-band bottom it is so large that the named shells are a poor description. Most metals' empty p shells aren't projected on, so their neighbours' counts and shares take in part of that weight."]}, "run_times": {"this_property": ["Our DFT code, r²SCAN+rVV10 single point with density of states (8 atoms, 75 k-points, 600-point k-mesh for the density of states): 25 s on 16 vCPUs (Intel Xeon)."]}}